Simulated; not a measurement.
{"film": "amorphous In–Zn oxide (In:Zn = 5:1)", "defect": "one added F", "series": "Added F atoms in amorphous In–Zn oxide (In:Zn = 5:1), from site to site", "method": "Plane-wave PAW DFT in our DFT code, at the one k-point (¼, ¼, ¼) and at the film's own fixed lattice. r²SCAN found the structures, with the middle of a smooth cutoff at 330 eV in the searches and then at 540 eV. HSE06, DD-PBE0 and HISS are single points at those structures, at 510 eV. DD-PBE0 has 1/ε∞ = 0.244 of exact exchange, by the film's calculated ε∞, and HISS is a double range-separated hybrid. An even number of electrons was relaxed without spin, and then tested for a lower magnetic state in r²SCAN, but not in the hybrids. \"HSE06, relaxed\" is no single point, but has each structure converged again in HSE06. At each charge DFT relaxed starting structures about the site. Where a first round of those gave a form of the wanted sort, with an even number of electrons, a learned potential proposed more. The lowest form of that sort was taken, which needn't be the lowest in the cell. Where hops were searched, it then settled, step by step, into any lower minimum that it reaches with its charge kept, either over less than 0.2 eV or, if that minimum is no hop away, by a way no higher than its lowest hop. The film wasn't annealed about it. Only the ion F⁻ was searched, between the film's atoms or in the place of an O that it pushes out. The first starts lay within about 3.5 Å of the chosen O, and were followed wherever they relaxed to. A hop moves the defect by over 1.5 Å, or changes which anions are bonded to each other. It keeps its charge all the way, and in r²SCAN has a barrier back of at least 0.15 eV. Ways on which the charge leaves for a band weren't aimed at, and don't count. A move of under 2.5 Å counts only if the ion both loses a metal and gains one. Changing places with an O was hardly searched. A hop may only cross the void that it's in, and leaving that can take several times as much, so the lowest doesn't show how mobile it is. A hop's barrier is r²SCAN's highest saddle over the start, with no zero-point energy or correction for images. Where it has several, those within 0.1 eV of that one were tested too, and some lower ones, as where its prefactor is large. Its rate adds the waiting time over any of them that lengthens the wait by a quarter or more in some method. An untested one may still be the slowest. A rate is along that one way, and counts no time in any minimum but the start. A hop's end may fall further. A single hop may be undone, so these aren't the activation energies of diffusion. Climbing-image nudged elastic bands (NEBs) ran towards the likeliest neighbouring minima. A saddle was sought at each hump, and any that converged was relaxed down both sides, until saddles, or NEBs with no hump, joined the two ends, or a few rounds had run. The lowest hops found are given, with each sort of end in turn. Rates are from harmonic transition-state theory with quantum modes and no thermal expansion, times Skodje and Truhlar's tunnelling factor for a parabolic barrier. A prefactor is one saddle's rate divided by exp(−barrier/kT), so it includes the zero-point energy, which the barrier leaves out. Every method's rate has r²SCAN's prefactor, in which any other mode within 15 cm⁻¹ of zero counts as 15. The modes are the whole cell's, at the lower cutoff. Structures and charges are r²SCAN's. A way that was still unjoined after a few rounds of NEBs was dropped, unless those put it under every joined hop, in which case more were run. In, Ga and Zn count as bonded to O, F or N within 2.65, 2.35 and 2.5 Å, and to Cl within 0.35 more. Two anions are bonded within 2.1 Å, or 2.3 with Cl. A metal's count of O leaves out an added O₂. Its bond to O is broken or made if it passes that length by 0.15 Å on both sides.", "film's_making": "The film is modelled by 7 cubic, periodic and stoichiometric cells of 174 atoms, with no surface and no hydrogen of their own. A learned potential cooled each from a melt, at 30 K/ps from 1,900 to 700 K, at no pressure. Most compositions were cooled more slowly, but those like this one then tend to crystallise. 1 more of this film's cells was dropped for beginning to crystallise. r²SCAN relaxed the cells to zero pressure, though a cube keeps a shear stress of about 1 GPa, and aged them: it put a vacancy (neutral, and +2) or a proton at each O, or a hydride beside each metal atom, relaxed, undid that and relaxed again, and kept any form that was over 0.04 eV lower with no O–O or metal–metal bond. A wider search can still find lower ones. A sputtered or ALD film isn't made so, and its structure may differ.", "known_errors": "At 14 sites of seven such defects in two compositions, r²SCAN's search was repeated with about twice the starts and paths. Two, of F and Cl in an O's place, found lower starts and hadn't ended. Of the others' 14 lowest barriers, eight stayed within 0.05 eV, and six fell, by 3 to 23%, so a lower hop is often missed. Converged again in cells four times as large, in r²SCAN at the lower cutoff, 13 barriers moved by 0.06 eV (root mean square; 4% of their mean), and one of them by about 20%. Another, which moves 26 atoms, didn't converge there. At the same structures, 94 r²SCAN barriers, none of them O₂'s, differed in VASP by 0.05 eV (root mean square; 4% of their mean), and the oxide ion's by 9%. Against the RPA at the same structures, 131 barriers of F, Cl, N₂ and the oxide ion differed by 8% in r²SCAN, 4% in HSE06, 5% in DD-PBE0 and 14% in HISS (root mean squares, over their mean of 1.3 eV). These defects' prefactors weren't tested, and nor was the harmonic approximation.", "lab_check": "We know of no measured barrier or rate that is surely this defect's, so these values are unchecked.", "cell": {"atoms": "In60 Zn12 O102", "side_Å": 13.24, "film's_density_g/cm³": 6.63}, "site": "cell 6, site 158, an O that was chosen at random, apart from its cell's others", "charges": [{"charge": "−1", "start": {"it_is": "a fluoride ion", "its_anions": [{"atom": "F", "its_metals_(and_how_many_O_each_has)": "In at 2.11 Å (5 O), In at 2.12 Å (5 O)", "Bader_charge_e": -0.8}]}, "search": "21 relaxations at neighbouring places, 21 NEBs and 27 saddles, some of which may be the same", "hops": [{"hop": "F moves to another place", "its_move_Å": 3.33, "its_metals": {"kept": "none", "lost": "In2", "gained": "InZn2"}, "saddles_on_the_way": 1, "film's_change": {"furthest_move": "F by 3.33 Å", "move_over_0.5_Å": "1 F"}, "saddle": {"its_unstable_mode_moves_most": "F", "its_anions": [{"atom": "F", "its_metals_(and_how_many_O_each_has)": "Zn at 2.06 Å (4 O), In at 2.26 Å (5 O)", "Bader_charge_e": -0.81}], "atoms_within_3.5_Å_of_the_moving_F_xyz": "F 0.00 0.00 0.00; Zn 1.89 -0.53 0.64; In -1.09 -0.45 1.92; O 0.39 -1.84 1.63; O -1.70 1.51 1.52; O -0.05 0.89 -2.62; O 2.71 0.57 -0.94; Zn -0.43 2.82 0.91; In -0.80 -0.92 -2.85; O 0.37 2.99 -0.80; O 2.25 -2.14 -0.51; In -3.05 0.83 0.01; In 0.44 -3.15 -0.07; O -2.88 -1.13 0.80; O -2.69 -0.50 -1.84", "imaginary_wavenumber_cm⁻¹": 74}, "end": {"it_is": "a fluoride ion", "its_anions": [{"atom": "F", "its_metals_(and_how_many_O_each_has)": "Zn at 2.01 Å (4 O), Zn at 2.25 Å (4 O), In at 2.27 Å (4 O)", "Bader_charge_e": -0.81}]}, "end_over_the_start_eV": {"r²SCAN": 0.34, "HSE06": 0.41, "DD-PBE0": 0.41, "HISS": 0.52, "HSE06, relaxed": 0.4}, "barrier_eV": {"r²SCAN": 0.87, "HSE06": 0.91, "DD-PBE0": 0.91, "HISS": 1.01, "HSE06, relaxed": 0.91}, "barrier's_range_across_methods": {"eV": 0.14, "percent_of_their_mean": 15}, "zero-point_change_eV": -0.02, "rates": {"100 °C": {"prefactor_THz": 15.0, "log10_of_the_rate_per_second": {"r²SCAN": 1.4, "HSE06": 0.8, "DD-PBE0": 0.9, "HISS": -0.4, "HSE06, relaxed": 0.9}, "range_in_decades": 1.8}, "250 °C": {"prefactor_THz": 15.0, "log10_of_the_rate_per_second": {"r²SCAN": 4.8, "HSE06": 4.4, "DD-PBE0": 4.4, "HISS": 3.4, "HSE06, relaxed": 4.4}, "range_in_decades": 1.3}, "400 °C": {"prefactor_THz": 14.0, "log10_of_the_rate_per_second": {"r²SCAN": 6.6, "HSE06": 6.3, "DD-PBE0": 6.3, "HISS": 5.6, "HSE06, relaxed": 6.4}, "range_in_decades": 1.0}}}, {"hop": "F moves to another place", "its_move_Å": 3.26, "its_metals": {"kept": "In", "lost": "In", "gained": "In2"}, "saddles_on_the_way": 1, "film's_change": {"furthest_move": "F by 3.26 Å", "move_over_0.5_Å": "1 F, 1 O and 1 In", "bonds_broken": "4 In–O", "bonds_made": "2 In–O"}, "saddle": {"its_unstable_mode_moves_most": "F", "its_anions": [{"atom": "F", "its_metals_(and_how_many_O_each_has)": "In at 2.18 Å (5 O), In at 2.20 Å (5 O), In at 2.62 Å (5 O), In at 2.63 Å (6 O)", "Bader_charge_e": -0.82}], "atoms_within_3.5_Å_of_the_moving_F_xyz": "F 0.00 0.00 0.00; In 0.95 -0.19 -1.95; In -0.24 -0.29 2.17; O 0.07 1.66 -1.89; O -0.25 -2.21 1.22; O 1.67 0.71 1.84; O -2.38 0.12 -1.03; In -1.56 2.00 -0.66; In -2.02 -1.68 0.05; O -2.32 -0.54 1.87; O 2.95 0.25 -1.08; In 1.47 -2.81 0.31; O 1.36 -2.30 -1.90; In 2.99 1.73 0.48", "imaginary_wavenumber_cm⁻¹": 70}, "end": {"it_is": "a fluoride ion", "its_anions": [{"atom": "F", "its_metals_(and_how_many_O_each_has)": "In at 2.12 Å (5 O), In at 2.22 Å (5 O), In at 2.40 Å (5 O)", "Bader_charge_e": -0.8}]}, "end_over_the_start_eV": {"r²SCAN": 1.33, "HSE06": 1.45, "DD-PBE0": 1.45, "HISS": 1.59, "HSE06, relaxed": 1.44}, "barrier_eV": {"r²SCAN": 1.55, "HSE06": 1.62, "DD-PBE0": 1.61, "HISS": 1.71, "HSE06, relaxed": 1.61}, "barrier's_range_across_methods": {"eV": 0.16, "percent_of_their_mean": 10}, "zero-point_change_eV": -0.01, "rates": {"100 °C": {"prefactor_THz": 5.4, "log10_of_the_rate_per_second": {"r²SCAN": -8.3, "HSE06": -9.1, "DD-PBE0": -9.1, "HISS": -10.4, "HSE06, relaxed": -9.0}, "range_in_decades": 2.1}, "250 °C": {"prefactor_THz": 5.2, "log10_of_the_rate_per_second": {"r²SCAN": -2.3, "HSE06": -2.9, "DD-PBE0": -2.8, "HISS": -3.8, "HSE06, relaxed": -2.8}, "range_in_decades": 1.5}, "400 °C": {"prefactor_THz": 5.1, "log10_of_the_rate_per_second": {"r²SCAN": 1.1, "HSE06": 0.6, "DD-PBE0": 0.6, "HISS": -0.1, "HSE06, relaxed": 0.7}, "range_in_decades": 1.2}}}], "barriers_of_the_other_hops_that_were_found,_in_r²SCAN_at_the_lower_cutoff_eV": [1.85, 1.9, 2.42]}], "note_on_the_runs": "A run of rough relaxations has up to four, with the time of all and the steps of the longest.", "run_times": ["rough r²SCAN relaxations of a search, in our DFT code, 6 runs (175 atoms): 211 to 838 s each on 4 vCPUs (AMD EPYC, AMD EPYC 9755, Intel Xeon).", "rough r²SCAN bands, with their saddles and descents, in our DFT code, 21 runs (175 atoms): 280 to 3,636 s each on 4 vCPUs (AMD EPYC, AMD EPYC 9755, Intel Xeon).", "r²SCAN saddle search and single point, in our DFT code, 2 runs (175 atoms): 369 to 410 s each on 8 vCPUs (AMD EPYC 9755).", "single points in HSE06, DD-PBE0, HISS, with the search for lower states, in our DFT code, 4 runs (175 atoms): 40 to 41 s each on one H100.", "HSE06 saddle search and single point, in our DFT code, 2 runs (175 atoms): 32 s each on one H100.", "r²SCAN relaxation and single point, in our DFT code, 2 runs (175 atoms): 236 to 268 s each on 8 vCPUs (AMD EPYC 9755).", "HSE06 relaxation and single point, in our DFT code, 2 runs (175 atoms): 22 s each on one H100.", "the whole cell's rough r²SCAN force constants, by finite differences, in our DFT code, 3 runs (175 atoms): 210 to 213 s each on one H100."]}